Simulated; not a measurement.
{"property": "segregation of a dopant, solute or vacancy to a planar fault", "host": "GaN", "host_structure": "zinc-blende", "fault": "intrinsic stacking fault on (1 1 1)", "guest": "Y on a site of Ga, neutral", "series": ["Guests on sites of Ga at the intrinsic stacking fault on (1 1 1) in zinc-blende GaN"], "definition": "A segregation energy is that of the cell with the guest at a site, less that with it at the reference, 10.1 Å from the fault's middle. A negative one means that the fault binds the guest. The record is for this charge alone, which needn't be the stable one.", "method": "r²SCAN, with plane waves and PAW, in a fixed periodic cell of 192 sites, in which the faults lie 21 Å apart and the guest 11.0 Å from its images. The learned potential PET-MAD, which knows no charge, relaxed 24 starts, with the guest or its neighbours pushed off each site. r²SCAN relaxed every atom, from each ideal site, shaken and without symmetry. The plane waves faded out smoothly about a cutoff of 510 eV, with Gaussian smearing of 0.01 eV, and energies are taken to zero width. The k-mesh was 2×2×1, shifted off Γ. The DFT code's search for lower electronic states ran on each final structure, and included magnetic ones. HSE06 and PBEsol repeated the main sites as single points on r²SCAN's structures, at 480 and 480 eV. The structures were scaled by 1.000 for PBEsol, which brings the pure host to that functional's own volume. There is no spin–orbit coupling, and no vibration or temperature. Neighbours are listed out to 2.38 Å, or to 1.22 times the nearest one's distance if that is more.", "known_errors": "No segregation energy has been checked against a measurement. Wider or longer cells moved ten guests' energies by 0.003 eV (3%) on average, and at most by 0.019. A search with about three times the starts, and harder shakes, changed one of 32 cases drawn at random by over 0.01 eV: an interstitial H, by 0.08. None of those guests had a lone pair.", "segregation_energy_on_the_site_nearest_the_fault's_middle_eV": {"r2SCAN": -0.155, "HSE06": -0.142, "PBEsol": -0.145}, "agreement": "The methods agree on the sign. They span 0.013, or 9% of their mean size.", "sites": [{"height_ang": 0.32, "segregation_energy_eV": {"r2SCAN": -0.155, "HSE06": -0.142, "PBEsol": -0.145}, "r2SCAN": {"without_the_guest": {"stacking": "hexagonal", "neighbours_ang": "4 N at 1.947", "bader_charge_e": 1.67}, "neighbours_ang": "3 N at 2.179, 1 N at 2.194", "move_off_the_site_ang": 0.06, "bader_charge_e": 2.0, "gap_on_a_mesh_that_misses_the_band_edges_eV": 3.07}}, {"height_ang": -2.27, "segregation_energy_eV": {"r2SCAN": -0.014, "HSE06": -0.01, "PBEsol": -0.018}, "r2SCAN": {"without_the_guest": {"stacking": "hexagonal", "neighbours_ang": "4 N at 1.948", "bader_charge_e": 1.66}, "neighbours_ang": "4 N at 2.177", "move_off_the_site_ang": 0.01, "bader_charge_e": 1.98, "gap_on_a_mesh_that_misses_the_band_edges_eV": 3.07}}, {"height_ang": 2.92, "segregation_energy_eV": {"r2SCAN": -0.155}, "r2SCAN": {"without_the_guest": {"stacking": "cubic", "neighbours_ang": "4 N at 1.947", "bader_charge_e": 1.66}, "neighbours_ang": "3 N at 2.178, 1 N at 2.200", "move_off_the_site_ang": 0.05, "bader_charge_e": 1.99, "gap_on_a_mesh_that_misses_the_band_edges_eV": 3.06}}, {"height_ang": -4.87, "segregation_energy_eV": {"r2SCAN": -0.012}, "r2SCAN": {"without_the_guest": {"stacking": "cubic", "neighbours_ang": "4 N at 1.948", "bader_charge_e": 1.66}, "neighbours_ang": "3 N at 2.176, 1 N at 2.184", "move_off_the_site_ang": 0.01, "bader_charge_e": 1.98, "gap_on_a_mesh_that_misses_the_band_edges_eV": 3.07}}, {"height_ang": 8.11, "segregation_energy_eV": {"r2SCAN": 0.0}, "r2SCAN": {"without_the_guest": {"stacking": "cubic", "neighbours_ang": "4 N at 1.948", "bader_charge_e": 1.66}, "neighbours_ang": "3 N at 2.176, 1 N at 2.183", "move_off_the_site_ang": 0.01, "bader_charge_e": 1.98, "gap_on_a_mesh_that_misses_the_band_edges_eV": 3.05}}, {"height_ang": -10.06, "role": "the reference", "stands_at_eV": 0.0, "r2SCAN": {"without_the_guest": {"stacking": "cubic", "neighbours_ang": "4 N at 1.948", "bader_charge_e": 1.66}, "neighbours_ang": "3 N at 2.176, 1 N at 2.183", "move_off_the_site_ang": 0.0, "bader_charge_e": 1.98, "gap_on_a_mesh_that_misses_the_band_edges_eV": 3.05}}], "change_in_the_fault's_energy_for_each_percent_of_those_sites_mJ_per_m2": {"about": "It's an estimate for dilute guests spread at random, with no segregation. One part sums the energies on the 4 atomic planes of Ga nearest the fault, and is uncertain by about 0.4, from the reference alone. The other is from the fault's own stress, as each per cent changes the lattice by +0.17%, taken as alike along all axes.", "r2SCAN": -6.5, "its_parts": {"from_the_sites": -6.2, "from_the_lattice": -0.4}}, "relaxation_volume_at_the_reference_from_the_cell's_pressure_r2SCAN_ang3": 11.6, "clean_fault_r2SCAN": {"energy_mJ_per_m2": -52.3, "expansion_along_the_normal_ang": -0.007, "volume_for_each_site_ang3": 11.38}, "perfect_crystal_r2SCAN": {"space_group": "F-43m (216)", "unstrained_cell_to_which_the_indices_refer": {"a_ang": 4.499, "b_ang": 4.499, "c_ang": 4.499, "alpha": 90.0, "beta": 90.0, "gamma": 90.0}, "bulk_modulus_at_fixed_shape_and_sites_GPa": 196, "unstrained_gap_eV": 2.18}, "structures_r2SCAN": {"about": "The atoms are those nearest the guest, in Å from it, with z along the fault's normal.", "cell_ang": [[9.543, -5.51, 0.0], [0.0, 11.019, 0.0], [0.0, 0.0, 20.771]], "at_a_height_of_0.32_ang": ["Y 0.000 0.000 0.000", "N -1.795 -1.036 -0.672", "N 0.000 2.072 -0.672", "N 1.795 -1.036 -0.672", "N 0.000 0.000 2.194", "N 0.000 0.000 -3.128", "Ga -1.645 -0.950 -2.581", "Ga 0.000 1.900 -2.581", "Ga 1.646 -0.950 -2.581", "Ga 1.605 2.820 0.049", "Ga 3.245 -0.020 0.049", "Ga -1.640 -2.800 0.049", "Ga 1.640 -2.800 0.049", "Ga -3.245 -0.020 0.049", "Ga -1.605 2.820 0.049", "Ga -1.607 -0.928 2.703", "Ga 0.000 1.856 2.703", "Ga 1.607 -0.928 2.703"], "at_the_reference": ["Y 0.000 0.000 0.000", "N 1.774 1.024 -0.735", "N 0.000 -2.048 -0.734", "N -1.774 1.024 -0.735", "N 0.000 0.000 2.183", "Ga 1.633 2.798 -0.015", "Ga 3.239 0.015 -0.015", "Ga -1.606 -2.813 -0.015", "Ga 1.606 -2.813 -0.015", "Ga -3.239 0.015 -0.015", "Ga -1.633 2.798 -0.015", "Ga 0.000 1.862 2.660", "Ga -1.612 -0.931 2.660", "Ga 1.612 -0.931 2.660", "Ga 1.633 0.943 -2.652", "Ga 0.000 -1.886 -2.652", "Ga -1.633 0.943 -2.652"]}, "run_times": ["r²SCAN relaxation of the perfect crystal, in the DFT code (2 atoms): 8 s on 8 vCPUs (AMD EPYC).", "r²SCAN relaxation of a fault, with single points of it and of the perfect crystal, in the DFT code (16 atoms): 32 s on 16 vCPUs (AMD EPYC).", "a search of a guest's sites and forms on the learned potential PET-MAD (192 atoms): 120 s on 16 vCPUs (Intel Xeon).", "r²SCAN runs of the wide cell without a guest, in the DFT code, 2 runs (192 atoms): 36 to 72 s each on 16 vCPUs (AMD EPYC, Intel Xeon).", "r²SCAN relaxation and single point of a guest at one site, in the DFT code, 6 runs (192 atoms): 286 to 612 s each on 16 vCPUs (AMD EPYC, Intel Xeon).", "HSE06 single points on r²SCAN's structures, in the DFT code (192 atoms): 53 s on one H100.", "PBEsol search for the perfect crystal's volume, in the DFT code (2 atoms): 4 s on 8 vCPUs (AMD EPYC).", "PBEsol single points on r²SCAN's structures, in the DFT code, 3 runs (192 atoms): 192 to 260 s each on 16 vCPUs (AMD EPYC 9755)."]}